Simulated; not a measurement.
{"property": "how strain changes a point defect's energies", "host": "rutile GeO2", "formula": "GeO2", "defect": "Y on a site of Ge", "symbol": "Y_Ge", "method": "Plane-wave PAW DFT, in a supercell of 144 sites with one k-point away from Γ, Gaussian smearing of 0.01 eV and no symmetry, at 0 K and without vibrations, dispersion or spin–orbit coupling. Each charge starts from its own lowest site, structure and spin, which a search of many sites, rebonded shapes and random moves had found in r²SCAN and HSE06, without strain. HSE06 relaxed the atoms to 0.005 eV/Å without strain, and to 0.01 at each strain of the series. DD-r²SCAN, r²SCAN and HSEsol each moved the atoms again, without strain. Each method has its own lattice and elastic constants, and its cutoff's middle is 510 eV in HSE06, 570 eV in DD-r²SCAN, 570 eV in r²SCAN and 570 eV in HSEsol. DD-r²SCAN is a dielectric-dependent global hybrid on r²SCAN, whose 24.9% of exact exchange is the inverse of r²SCAN's optical permittivity. G₀W₀ gives only the slope of the host's gap, on r²SCAN's orbitals and lattice and among 4×4×4 k-points, and warned that its gap or screening isn't converged. Each relaxed cell was searched for lower electronic states, with an open shell's net spin held. A strained one starts from the unstrained structure and magnetic order, so another form may come lower under strain. Dipoles come from the stress less the perfect supercell's, averaged over the defect's own symmetry. Charged formation energies have Kumagai and Oba's correction, with r²SCAN's static permittivity and its slope in the strain. Their dipoles take the band edge's own slope, in place of the program's estimated offset.", "known_error": "Against measurements, and as a share of their mean size, HSE06 missed the volumes of 12 dopants in Si, Ge, GaAs and diamond by 20% on average, the pressure shifts of 16 levels in Si, Ge, GaAs and InP by 19%, and the traceless dipoles of 6 defects in Si and diamond by 26%, with every clear sign right. Most of those levels' shifts are largely the band's own. No other host was checked, and so no oxide or nitride.", "definitions": "Strain and stress are positive in tension. The conventional cell's a lies along x and its b in the plane of x and y, and tensors are listed as xx, yy, zz, yz, xz and xy. The elastic dipole is minus the formation energy's slope in the strain, with the atoms' chemical potentials fixed. The relaxation volume is that energy's slope in the pressure, where 1 Å³ is 6.24 meV/GPa. It's the crystal's change of volume at a fixed number of sites. An atom's listed neighbours are only its nearest, and may leave out bonds that are over about a tenth longer. A charged defect's values depend on where its electrons go, and have the Fermi level tied to the valence band's top unless they name the conduction band. Where a strain splits either edge, dipoles and slopes take its mean, while the series takes the highest valence state and the lowest conduction one. Under biaxial strain the crystal is a film on the named plane with a free face, and under uniaxial stress a bar along the named direction with free sides, both by linear elasticity. The values hold only for the printed form and its copies under the host's symmetry. Any form on an unlike site or along an unlike bond wasn't strained, though it can lie close in energy and have slopes of the other sign.", "notes": ["All the methods share a supercell and k-point that needn't have the host's symmetry. Where an unpaired electron has nearly equal orbitals to choose from, that can pick one or turn the dipole.", "r²SCAN has no value for the charge +1, since an atom moved 0.39 Å from HSE06's structure.", "r²SCAN has no value for the charge 0, since a carrier spread over the supercell."], "host_crystal": {"space_group": "P4_2/mnm", "a_b_c_Å": {"HSE06": [4.408, 4.408, 2.861], "DD-r²SCAN": [4.369, 4.369, 2.844], "r²SCAN": [4.412, 4.412, 2.87], "HSEsol": [4.372, 4.372, 2.849]}, "volume_per_atom_Å3": {"HSE06": 9.27, "DD-r²SCAN": 9.05, "r²SCAN": 9.31, "HSEsol": 9.08}, "bulk_modulus_GPa": {"HSE06": 244, "DD-r²SCAN": 274, "r²SCAN": 241, "HSEsol": 263}, "elastic_constants_in_HSE06_GPa": {"C11": 330, "C12": 179, "C13": 183, "C33": 603, "C44": 158, "C66": 261}, "band_gap_eV": {"HSE06": 3.85, "DD-r²SCAN": 5.43, "r²SCAN": 2.5, "HSEsol": 4.06}, "gap_under_pressure_meV_per_GPa": {"HSE06": 52.8, "DD-r²SCAN": 52.1, "r²SCAN": 51.4, "HSEsol": 51.9, "G₀W₀": 64.3}, "dipole_to_add_per_unit_charge_for_the_conduction_band_in_HSE06_eV": [11.6, 11.6, 20.1, 0.0, 0.0, 0.0]}, "states": [{"charge": 1, "net_spin_μB": 2, "structure_in_HSE06": {"point_group_within_0.04_Å": "mm2", "in_words": "One Y has 4 O at 2.04 to 2.11 Å and 2 O at 2.32 Å, and lies 0.40 Å from a site of Ge, which in the perfect crystal has 6 neighbours at a mean 1.89 Å. The host's other largest moves are O by 0.40 Å and O by 0.40 Å. The largest moments, in μB, are 0.77 on O and 0.77 on O.", "nearest_atoms_Å": ["Y 0.00 0.00 0.00", "O 0.68 -0.68 1.80", "O 0.68 -0.68 -1.80", "O -1.79 -1.12 0.00", "O 1.12 1.79 0.00", "O -1.18 1.18 -1.62", "O -1.18 1.18 1.62"]}, "Bader_charges_and_volumes_in_HSE06": "Y +2.25 e and 10.8 Å³; the perfect host's Ge +2.64 e and 5.9 Å³; the perfect host's O -1.32 e and 11.0 Å³", "elastic_dipole_eV": {"HSE06": [25.0, 25.0, 37.0, 0.0, 0.0, -1.4], "DD-r²SCAN": [27.5, 27.5, 39.8, 0.0, 0.0, -2.9], "HSEsol": [25.3, 25.3, 37.1, 0.0, 0.0, -0.7]}, "relaxation_volume_Å3": {"HSE06": 17.6, "DD-r²SCAN": 17.3, "HSEsol": 16.5}, "relaxation_volume_with_the_Fermi_level_at_the_conduction_band_Å3": {"HSE06": 26.0, "DD-r²SCAN": 25.6, "HSEsol": 24.9}, "slopes_of_the_formation_energy": {"meV_per_%_of_biaxial_strain": {"(0 0 1)": {"HSE06": -275, "DD-r²SCAN": -307, "HSEsol": -276}}, "meV_per_%_of_strain_under_uniaxial_stress": {"[1 0 0]": {"HSE06": -76, "DD-r²SCAN": -80, "HSEsol": -72}}}}, {"charge": 0, "net_spin_μB": 1, "structure_in_HSE06": {"point_group_within_0.04_Å": "m", "in_words": "One Y has 6 O at 2.05 to 2.30 Å and 1 Ge at 2.92 Å, and lies 0.26 Å from a site of Ge, which in the perfect crystal has 6 neighbours at a mean 1.89 Å. The host's other largest moves are O by 0.37 Å and O by 0.34 Å. The largest moments, in μB, are 0.75 on O.", "nearest_atoms_Å": ["Y 0.00 0.00 0.00", "O 0.77 -0.77 1.73", "O 0.76 -0.76 -1.78", "O -1.69 -1.26 -0.05", "O 1.26 1.69 -0.05", "O -1.07 1.07 1.56", "O -1.09 1.09 -1.70", "Ge -0.20 0.20 2.91"]}, "Bader_charges_and_volumes_in_HSE06": "Y +2.26 e and 10.7 Å³", "elastic_dipole_eV": {"HSE06": [23.8, 23.8, 35.1, 0.8, -0.8, 3.9], "DD-r²SCAN": [26.1, 26.1, 37.8, 0.8, -0.8, 3.2], "HSEsol": [24.2, 24.2, 35.3, 0.7, -0.7, 4.2]}, "relaxation_volume_Å3": {"HSE06": 16.7, "DD-r²SCAN": 16.4, "HSEsol": 15.8}, "slopes_of_the_formation_energy": {"meV_per_%_of_biaxial_strain": {"(0 0 1)": {"HSE06": -262, "DD-r²SCAN": -291, "HSEsol": -266}}, "meV_per_%_of_strain_under_uniaxial_stress": {"[1 0 0]": {"HSE06": -72, "DD-r²SCAN": -76, "HSEsol": -69}}}}, {"charge": -1, "net_spin_μB": 0, "structure_in_HSE06": {"point_group_within_0.1_Å": "mmm", "in_words": "One Y has 6 O at 2.11 to 2.13 Å and 2 Ge at 2.94 Å, and lies on a site of Ge, which in the perfect crystal has 6 neighbours at a mean 1.89 Å.", "nearest_atoms_Å": ["Y 0.00 0.00 0.00", "O -1.49 -1.49 0.00", "O 1.49 1.49 0.00", "O 0.93 -0.93 1.68", "O -0.92 0.92 -1.68", "O -0.92 0.92 1.68", "O 0.93 -0.93 -1.68", "Ge 0.00 0.00 -2.94", "Ge 0.00 0.00 2.94"]}, "Bader_charges_and_volumes_in_HSE06": "Y +2.27 e and 10.6 Å³", "elastic_dipole_eV": {"HSE06": [23.6, 23.6, 34.3, 0.0, 0.0, 8.2], "DD-r²SCAN": [26.2, 26.2, 36.9, 0.0, 0.0, 8.7], "r²SCAN": [23.5, 23.5, 33.9, 0.0, 0.0, 8.3], "HSEsol": [24.7, 24.7, 34.6, 0.0, 0.0, 8.3]}, "relaxation_volume_Å3": {"HSE06": 16.5, "DD-r²SCAN": 16.4, "r²SCAN": 16.7, "HSEsol": 16.0}, "relaxation_volume_with_the_Fermi_level_at_the_conduction_band_Å3": {"HSE06": 8.1, "DD-r²SCAN": 8.0, "r²SCAN": 8.5, "HSEsol": 7.7}, "slopes_of_the_formation_energy": {"meV_per_%_of_biaxial_strain": {"(0 0 1)": {"HSE06": -263, "DD-r²SCAN": -298, "r²SCAN": -263, "HSEsol": -280}}, "meV_per_%_of_strain_under_uniaxial_stress": {"[1 0 0]": {"HSE06": -72, "DD-r²SCAN": -78, "r²SCAN": -70, "HSEsol": -73}}}}], "levels": [{"transition": "(+1/0)", "above_the_valence_band_eV": {"HSE06": 0.11, "DD-r²SCAN": 0.76, "HSEsol": 0.03}, "growth_of_its_distance_from_the_valence_band_meV_per_GPa": {"HSE06": -5, "DD-r²SCAN": -5, "HSEsol": -5}, "growth_of_its_distance_from_the_conduction_band_meV_per_GPa": {"HSE06": 58, "DD-r²SCAN": 58, "HSEsol": 56}}, {"transition": "(0/-1)", "above_the_valence_band_eV": {"HSE06": 0.31, "DD-r²SCAN": 0.96, "HSEsol": 0.25}, "growth_of_its_distance_from_the_valence_band_meV_per_GPa": {"HSE06": -1, "DD-r²SCAN": 0, "HSEsol": 1}, "growth_of_its_distance_from_the_conduction_band_meV_per_GPa": {"HSE06": 54, "DD-r²SCAN": 52, "HSEsol": 51}}], "agreement_of_the_methods": "Each of the defect's volumes and slopes has 3 to 4 methods. Of the 14 that aren't close to zero, they agree on every sign, and their range is a median 9% of the largest size. They agree on the order of the charges' volumes.", "series_in_HSE06": {"hydrostatic_pressure": {"volume_change_%": [-1.5, 0.0, 1.5], "pressure_GPa": [3.84, 0.0, -3.49], "band_gap_eV": [4.052, 3.854, 3.665], "charge_+1": {"change_in_formation_energy_meV": [402, 0, -394], "the_same_at_the_conduction_band_meV": [601, 0, -582], "mean_distance_from_Y_to_its_4_nearest_O_Å": [2.065, 2.076, 2.086]}, "charge_0": {"change_in_formation_energy_meV": [386, 0, -376], "mean_distance_from_Y_to_its_5_nearest_O_Å": [2.097, 2.107, 2.116]}, "charge_-1": {"change_in_formation_energy_meV": [388, 0, -371], "mean_distance_from_Y_to_its_6_nearest_O_Å": [2.112, 2.122, 2.131]}, "(+1/0)_above_the_valence_band_eV": [0.094, 0.11, 0.128], "(0/-1)_above_the_valence_band_eV": [0.316, 0.315, 0.32]}, "biaxial_strain_on_(0 0 1)": {"strain_%": [-2.0, -1.0, 0.0, 1.0, 2.0], "stress_GPa": [-8.97, -4.23, 0.0, 3.73, 6.98], "volume_change_per_unit_strain": 1.39, "band_gap_eV": [4.126, 3.977, 3.854, 3.756, 3.685], "rise_of_the_valence_top_beyond_its_mean_slope_meV": [-15, -4, 0, -4, -15], "charge_+1": {"change_in_formation_energy_meV": [576, 280, 0, -262, -504], "the_same_at_the_conduction_band_meV": [849, 404, 0, -360, -672], "mean_distance_from_Y_to_its_4_nearest_O_Å": [2.057, 2.066, 2.076, 2.085, 2.095]}, "charge_0": {"change_in_formation_energy_meV": [564, 273, 0, -250, -473], "mean_distance_from_Y_to_its_5_nearest_O_Å": [2.093, 2.1, 2.107, 2.114, 2.122]}, "charge_-1": {"change_in_formation_energy_meV": [604, 284, 0, -247, -455], "mean_distance_from_Y_to_its_6_nearest_O_Å": [2.106, 2.114, 2.122, 2.129, 2.136]}, "(+1/0)_above_the_valence_band_eV": [0.098, 0.102, 0.11, 0.123, 0.141], "(0/-1)_above_the_valence_band_eV": [0.355, 0.327, 0.315, 0.318, 0.333]}, "uniaxial_stress_along_[1 0 0]": {"strain_%": [-1.0, 0.0, 1.0], "stress_GPa": [-2.19, 0.0, 2.19], "volume_change_per_unit_strain": 0.38, "band_gap_eV": [3.891, 3.854, 3.829], "rise_of_the_valence_top_beyond_its_mean_slope_meV": [-7, 0, -6], "charge_+1": {"change_in_formation_energy_meV": [64, 0, -84], "the_same_at_the_conduction_band_meV": [101, 0, -109], "mean_distance_from_Y_to_its_4_nearest_O_Å": [2.073, 2.076, 2.078]}, "charge_0": {"change_in_formation_energy_meV": [69, 0, -75], "mean_distance_from_Y_to_its_5_nearest_O_Å": [2.105, 2.107, 2.109]}, "charge_-1": {"change_in_formation_energy_meV": [78, 0, -69], "mean_distance_from_Y_to_its_6_nearest_O_Å": [2.12, 2.122, 2.124]}, "(+1/0)_above_the_valence_band_eV": [0.115, 0.11, 0.12], "(0/-1)_above_the_valence_band_eV": [0.323, 0.315, 0.32]}}, "run_times": ["HSE06 relaxation and search for lower states of the perfect supercell, in the DFT code (144 atoms): 21 s on one H200.", "HSE06 relaxation and search for lower states, in the DFT code, 3 runs (144 atoms): 27 to 38 s each on one H100.", "HSE06 relaxations and searches for lower states under strain of the perfect supercell, in the DFT code, 2 runs (144 atoms): 35 to 42 s each on one H200.", "HSE06 relaxations and searches for lower states under strain of the perfect supercell, in the DFT code (144 atoms): 75 s on one H100.", "HSE06 relaxations and searches for lower states under strain, in the DFT code, 3 runs (144 atoms): 147 to 206 s each on one H100.", "DD-r²SCAN relaxation and search for lower states of the perfect supercell, in the DFT code (144 atoms): 28 s on one H200.", "DD-r²SCAN relaxation and search for lower states, in the DFT code, 3 runs (144 atoms): 35 to 57 s each on one H100.", "r²SCAN relaxation and search for lower states of the perfect supercell, in the DFT code (144 atoms): 155 s on 8 vCPUs (Intel Xeon).", "r²SCAN relaxation and search for lower states, in the DFT code, 3 runs (144 atoms): 214 to 2,435 s each on 8 vCPUs (Intel Xeon).", "HSEsol relaxation and search for lower states of the perfect supercell, in the DFT code (144 atoms): 31 s on one H200.", "HSEsol relaxation and search for lower states, in the DFT code, 3 runs (144 atoms): 40 to 50 s each on one H100."]}